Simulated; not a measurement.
{"material": "I4/mmm TiAl₃(112) on P2₁/c TaON(100)", "family": "metals on semiconductors and insulators", "design": {"substrate": "TaON", "film": "TiAl3", "fit": 1}, "method": "One abrupt interface between two stoichiometric slabs in vacuum, at 0 K, with the film strained to the substrate. Indices are on the axes of each space group's standard setting. Each crystal was relaxed beforehand in r²SCAN+rVV10 in VASP. The learned potential PET-MAD ranked its faces and endings, and with D3 chose the arrangement, and but for magnetic metals and some other magnets set the film's thinning and inner displacements and each slab's far face, which DFT holds as they are. r²SCAN+rVV10 in our DFT code (PAW, 480 eV, dipole correction) relaxed up to 6 Å on each side of the interface, and the same atoms of each slab alone, for up to three pairs of endings. The values are those of the pair with the highest work of separation less the cost of its two cuts, which is the potential's less what the bare slabs gain in DFT. Band edges are those of the unstrained bulk crystals in HSE06, plus any spin–orbit shift from r²SCAN in VASP, lined up by the atoms' potentials in each slab's middle, and followed to the interface along any field there.", "check_against_measurements": {"summary": "The barriers were compared with published measurements on 249 pairs, whatever face was measured and with a pair's two barriers related by its measured gap, and were 0.45 eV off for electrons and 0.53 for holes (root mean square), with the largest misses on wide gaps. Their differences between two substrates under one metal beat predicting none, though for electrons only narrowly without the gaps of over 5 eV, but those between two metals on one substrate didn't: they were 0.44 eV off against 0.38, though 70% of those measured at 0.2 eV or more had the right sign. The works were compared with those of 62 pairs, mostly from liquid drops on ceramics or glass and then raised by 28% (the median by which the solid metals' calculated surface energies exceed their liquids' measured surface tensions), and were 0.76 J/m² too high on average, most of all on nitrides, SiC and diamond, and their differences were worse than predicting none (1.04 against 0.54 J/m²). The dipole is unchecked. Where two metals' barriers were calculated to differ by 0.65 eV or more, the measured difference was typically a third of that, so a ranking of metals is the calculation's, and may not hold in real contacts. The 25 electron barriers that were calculated at 0.6 eV or less, with 1.5 eV or more for holes, were 0.5 eV too low on average. About a fifth of the library was added after this comparison: most of its magnets, ordered alloys and semimetals, every crystal of over 24 atoms, and those with Pr, Nd or a noble gas. Eleven electron barriers with those metals, seven of them Cr's, were then 0.77 eV off, or 0.43 without Cr on BN, which was 2.2 eV too low. Three more were stopped unfinished.", "properties": {"electron barrier": {"bar": "missed, with an error in a change of substrate of 0.63 eV, against a bar of 0.40 and 1.31 for predicting no change", "least_change_taken_as_resolved": "0.65 eV"}, "hole barrier": {"bar": "missed, with an error in a change of substrate of 0.80 eV, against a bar of 0.40 and 1.71 for predicting no change", "least_change_taken_as_resolved": "0.8 eV"}}, "failed": {"a barrier's change between two metals on one substrate": "an error of 0.44 eV, against a bar of 0.40 and 0.38 for predicting no change", "work of separation": "an error in a change of 1.04 J/m², against a bar of 0.45 and 0.54 for predicting no change"}}, "known_limit": "Against measurements of liquid metals on crystals with a gap, this method's works of separation did worse than predicting no change. They are those of ideal, clean faces, and can be many times the measured ones, above all on diamond, SiC and nitrides.", "warnings": ["Nothing tests how far the two crystals would react in time, or whether this interface could be grown. Other faces, endings or oxygen contents can give very different values."], "substrate": {"formula": "TaON", "space_group": "P2_1/c", "lattice_lengths_A": [4.957, 5.031, 5.174], "face": "(100)", "cells_in_the_ending": 1, "outer_planes_before_relaxing": "O₂, Ta₂ at 1.1 Å, N₂ at 1.9 Å, N₂ at 2.4 Å", "on_the_relaxed_bare_face": "each element's outermost atom lies at a depth of 0.0 Å for O, 1.1 Å for Ta and 1.7 Å for N", "hse06_gap_eV": 3.08, "r2scan_rvv10_gap_without_spin_orbit_coupling_eV": 2.31, "spin_orbit_coupling_included": true, "bare_ionisation_energy_eV": 7.83, "bare_electron_affinity_eV": 4.75}, "film": {"formula": "TiAl3", "space_group": "I4/mmm", "lattice_lengths_A": [3.816, 3.816, 8.548], "face": "(112)", "cells_in_the_ending": 1, "outer_planes_before_relaxing": "TiAl₃, TiAl₃ at 2.3 Å", "on_the_relaxed_bare_face": "each element's outermost atom lies at a depth of 0.0 Å for Al and 0.2 Å for Ti", "note": "The lattice lengths are the unstrained crystal's, and the bare levels the strained film's.", "bare_work_function_eV": 4.29}, "fit": "1 cell of TiAl₃(112) on 1 of TaON(100), with [11-1] along [010], in 26.0 Å² and 72 atoms; the film is strained by −0.5% and −4.1% in the plane and +0.3% along its normal", "values": {"electron_barrier_eV": 0.29, "hole_barrier_eV": 2.78, "work_of_separation_J_per_m2": 2.08, "shortest_distance_across_A": 1.95, "interface_dipole_eV": -0.76}, "standard_errors": {}, "definitions": {"electron_barrier_eV": "The substrate's conduction edge less the Fermi level.", "hole_barrier_eV": "The Fermi level less the substrate's valence edge.", "work_of_separation_J_per_m2": "The energy to part the interface into two relaxed slabs, with the film still strained.", "shortest_distance_across_A": "The shortest distance between an atom of the substrate and one of the film.", "interface_dipole_eV": "How far joining raises the film's levels against the substrate's, from where a common vacuum level puts them."}, "search": ["the learned potential PET-MAD, with D3's dispersion, relaxed 32 placings, and has a work of separation of 2.14 J/m² for this one", "TaON ends, before relaxing and in one cell of its face, in O₂, Ta₂ at 1.1 Å, N₂ at 1.9 Å, N₂ at 2.4 Å", "TiAl₃ ends, before relaxing and in one cell of its face, in TiAl₃, TiAl₃ at 2.3 Å"], "other_endings": [], "bonding": "shortest distance across 1.95 Å (Al–O, the film's atom first); contacts within 1.17 times their covalent radii and 0.7 Å of both atoms' shortest: Al–O 7.7 per nm² at 1.95–1.97 Å, Ti–O 7.7 per nm² at 2.12–2.14 Å", "structure": {"cell_A": [[5.031, 0.0, 0.0], [0.0, 5.174, 0.0], [0.0, 0.0, 46.08]], "symbols": "O O Ta Ta N N N N Ta Ta O O O O Ta Ta N N N N Ta Ta O O O O Ta Ta N N N N Ta Ta O O O O Ta Ta N N N N Ta Ta O O Ti Al Al Al Ti Al Al Al Ti Al Al Al Ti Al Al Al Ti Al Al Al Ti Al Al Al", "substrate_atoms": 48, "positions_from_the_learned_potential_A": [[1.17, 0.21, 7.0], [1.35, 2.8, 7.0], [0.36, 3.99, 8.14], [2.16, 1.4, 8.14], [3.77, 0.17, 8.73], [3.78, 2.76, 8.73], [1.29, 0.06, 9.49], [1.22, 2.64, 9.49], [4.75, 1.4, 10.1], [2.79, 3.99, 10.1], [4.15, 4.88, 11.23], [3.4, 2.29, 11.23], [0.86, 1.37, 11.88], [1.66, 3.96, 11.88], [0.22, 4.83, 12.98], [2.29, 2.24, 12.98], [3.74, 1.0, 13.71], [3.81, 3.58, 13.71], [1.29, 0.89, 14.27], [1.23, 3.47, 14.27], [4.81, 2.23, 15.0], [2.74, 4.81, 15.0], [4.17, 0.5, 16.13], [3.38, 3.08, 16.13], [0.86, 2.21, 16.75], [1.65, 4.8, 16.75], [0.22, 0.48, 17.87], [2.29, 3.06, 17.87], [3.74, 1.82, 18.6], [3.81, 4.41, 18.6], [1.29, 1.71, 19.16], [1.23, 4.3, 19.16], [4.81, 3.05, 19.89], [2.74, 0.46, 19.89], [4.18, 1.33, 21.04], [3.37, 3.92, 21.04], [0.87, 3.02, 21.67], [1.65, 0.44, 21.68], [0.23, 1.33, 22.76], [2.28, 3.91, 22.76], [3.74, 2.65, 23.46], [3.81, 0.06, 23.47], [1.26, 2.58, 24.13], [1.26, 5.16, 24.14], [4.8, 3.91, 24.74], [2.75, 1.33, 24.7], [3.85, 2.49, 26.01], [3.67, 5.14, 26.04], [2.22, 1.22, 38.96], [2.04, 3.81, 39.08], [4.67, 2.49, 39.04], [4.67, 5.13, 39.05], [3.61, 3.81, 36.77], [3.65, 1.22, 36.72], [1.1, 5.1, 36.75], [1.1, 2.51, 36.74], [0.01, 1.22, 34.45], [0.01, 3.81, 34.46], [2.53, 2.51, 34.46], [2.53, 5.1, 34.46], [1.45, 3.81, 32.17], [1.45, 1.22, 32.17], [3.96, 5.1, 32.17], [3.96, 2.52, 32.17], [2.88, 1.22, 29.82], [2.85, 3.81, 29.92], [0.33, 2.51, 29.91], [0.34, 5.1, 29.9], [4.23, 3.82, 27.68], [4.32, 1.23, 27.43], [1.7, 5.09, 27.64], [1.69, 2.52, 27.7]], "relaxed_positions_A": [[1.17, 0.21, 7.0], [1.35, 2.8, 7.0], [0.36, 3.99, 8.14], [2.16, 1.4, 8.14], [3.77, 0.17, 8.73], [3.78, 2.76, 8.73], [1.29, 0.06, 9.49], [1.22, 2.64, 9.49], [4.75, 1.4, 10.1], [2.79, 3.99, 10.1], [4.15, 4.88, 11.23], [3.4, 2.29, 11.23], [0.86, 1.37, 11.88], [1.66, 3.96, 11.88], [0.22, 4.83, 12.98], [2.29, 2.24, 12.98], [3.74, 1.0, 13.71], [3.81, 3.58, 13.71], [1.29, 0.89, 14.27], [1.23, 3.47, 14.27], [4.81, 2.23, 15.0], [2.74, 4.81, 15.0], [4.17, 0.5, 16.13], [3.38, 3.08, 16.13], [0.86, 2.21, 16.75], [1.65, 4.8, 16.75], [0.22, 0.48, 17.87], [2.29, 3.06, 17.87], [3.74, 1.82, 18.6], [3.81, 4.41, 18.6], [1.29, 1.71, 19.16], [1.23, 4.3, 19.16], [4.81, 3.05, 19.89], [2.74, 0.46, 19.89], [4.17, 1.32, 21.01], [3.38, 3.91, 21.01], [0.88, 3.01, 21.64], [1.64, 0.42, 21.64], [0.23, 1.33, 22.76], [2.29, 3.92, 22.76], [3.75, 2.63, 23.42], [3.81, 0.05, 23.43], [1.26, 2.6, 24.14], [1.27, 5.18, 24.14], [4.81, 3.9, 24.72], [2.74, 1.32, 24.69], [3.77, 2.57, 26.01], [3.74, 5.2, 26.01], [2.21, 1.28, 38.95], [2.03, 3.87, 39.07], [4.66, 2.55, 39.03], [4.66, 5.18, 39.04], [3.6, 3.86, 36.76], [3.64, 1.27, 36.7], [1.09, 5.16, 36.73], [1.09, 2.57, 36.73], [0.0, 1.28, 34.44], [0.0, 3.86, 34.44], [2.52, 2.57, 34.44], [2.52, 5.16, 34.44], [1.44, 3.86, 32.15], [1.44, 1.27, 32.15], [3.95, 5.15, 32.15], [3.95, 2.57, 32.15], [2.86, 1.28, 29.81], [2.85, 3.86, 29.88], [0.32, 2.56, 29.87], [0.32, 5.16, 29.87], [4.23, 3.87, 27.62], [4.32, 1.28, 27.39], [1.67, 5.15, 27.63], [1.67, 2.58, 27.64]], "largest_force_eV_per_A": 0.035}, "run_times": ["structure search with the learned potential PET-MAD and D3 (72 atoms): 161 s on 16 vCPUs (AMD EPYC).", "r²SCAN+rVV10 potentials and edges of a bulk crystal in our DFT code (12 atoms): 6 s on 16 vCPUs (AMD EPYC).", "HSE06 band edges of a bulk crystal in our DFT code (12 atoms): 8 s on 16 vCPUs (AMD EPYC).", "r²SCAN+rVV10 relaxation of a slab in our DFT code, 3 runs (24 to 72 atoms): 65 to 147 s each on 16 vCPUs (AMD EPYC, Intel Xeon).", "r²SCAN+rVV10 single point of a slab in our DFT code, 3 runs (24 to 72 atoms): 14 to 87 s each on 16 vCPUs (AMD EPYC)."]}